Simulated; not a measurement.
{"material": "amorphous Si₇₂La₂₃Al₅ oxynitride with 31% N", "family": "silicate, aluminate and oxynitride glasses", "design": {"Al": 5, "Mg": 0, "Sr": 0, "La": 23, "Y": 0, "Sc": 0, "Ta": 0, "Ti": 0, "nitrogen": 31}, "nominal_atomic_percent": {"Si": 27.58, "La": 8.81, "Al": 1.92, "O": 42.57, "N": 19.12}, "method": "One small cell of this glass, which a learned potential quenched from the melt. r²SCAN in the DFT code relaxed the atoms without spin, in a cell whose volume the potential had set, and HSE06 was run on the result. A gap lies between a cell's highest filled and lowest empty levels at Γ, so tail and defect states count. The formation energy is from the elements' crystals and O₂ and N₂ molecules, with no correction. The quench is many orders of magnitude faster than any real melt's, and the glass has no hydrogen or pores, so a deposited film may be denser or lighter. This composition may crystallise, unmix or lose nitrogen when it is really melted.", "check_against_measurements": "None of these values has been checked against measurements.", "atoms_in_the_cell": {"Al": 1, "La": 7, "N": 16, "O": 34, "Si": 23}, "shows_crystalline_order": false, "formation_energy_ev_per_atom": -2.459, "r2scan_gap_ev": 3.537, "hse06_gap_ev": 4.619, "relaxation": {"converged": true, "steps": 8, "energy_change_ev": -0.15, "largest_force_left_ev_per_angstrom": 0.062}, "structure_from_the_learned_potential": {"cubic_cell_side_angstrom": 10.318, "positions_angstrom": {"Al": [[9.482, 9.081, 6.897]], "La": [[5.918, 4.857, 5.44], [0.805, 5.572, 3.838], [2.559, 3.513, 6.784], [3.44, 2.591, 3.248], [6.282, 8.525, 6.432], [1.202, 5.753, 0.063], [3.151, 9.202, 1.264]], "N": [[3.773, 8.016, 6.679], [9.299, 7.306, 7.491], [6.537, 6.515, 7.886], [3.016, 0.9, 6.758], [5.643, 0.405, 6.812], [8.51, 10.23, 7.869], [3.239, 9.418, 9.132], [8.95, 1.59, 9.631], [1.18, 1.546, 4.881], [4.829, 7.751, 2.361], [5.252, 2.886, 1.339], [4.911, 4.954, 3.162], [4.497, 1.851, 8.928], [8.6, 1.192, 4.355], [1.662, 7.0, 8.342], [9.61, 2.54, 6.813]], "O": [[2.275, 4.134, 4.592], [7.104, 2.285, 7.893], [9.523, 3.444, 4.204], [8.5, 4.748, 7.926], [6.535, 0.176, 9.517], [5.331, 4.492, 9.456], [0.132, 0.593, 1.286], [8.734, 9.26, 0.307], [0.73, 4.105, 8.622], [2.731, 1.292, 1.3], [7.57, 7.303, 2.084], [6.403, 7.065, 4.531], [8.489, 6.379, 9.976], [2.336, 9.347, 4.707], [0.917, 8.388, 1.109], [0.644, 2.982, 0.752], [1.863, 1.5, 9.105], [0.3, 5.156, 6.432], [4.625, 2.815, 5.697], [8.598, 9.017, 5.379], [3.178, 6.802, 4.271], [4.33, 5.085, 7.165], [4.125, 6.871, 9.178], [2.989, 3.589, 10.289], [0.73, 9.791, 6.727], [4.32, 0.757, 4.283], [1.188, 7.27, 5.674], [9.459, 9.228, 2.924], [7.209, 4.855, 1.424], [9.739, 5.737, 1.819], [8.601, 2.403, 1.846], [2.603, 6.027, 1.963], [6.902, 3.372, 3.542], [6.89, 9.396, 3.476]], "Si": [[5.953, 1.167, 8.284], [9.686, 1.934, 0.763], [5.105, 5.767, 8.457], [8.32, 2.586, 3.407], [9.901, 4.098, 7.512], [8.155, 6.313, 8.356], [4.64, 3.174, 10.132], [8.396, 9.83, 3.998], [4.516, 1.155, 5.827], [3.971, 6.351, 2.848], [6.027, 4.073, 2.211], [3.139, 7.912, 8.264], [2.735, 7.909, 5.39], [1.758, 0.221, 5.735], [8.629, 1.652, 7.922], [0.561, 6.73, 7.12], [2.031, 2.266, 0.215], [3.177, 0.658, 8.486], [9.982, 9.35, 1.393], [6.375, 7.85, 3.067], [8.17, 10.317, 9.542], [9.953, 2.059, 5.147], [8.241, 6.081, 1.264]]}}, "structure_relaxed_by_dft": {"cubic_cell_side_angstrom": 10.318, "positions_angstrom": {"Al": [[9.463, 9.092, 6.894]], "La": [[5.899, 4.872, 5.446], [0.836, 5.591, 3.839], [2.551, 3.515, 6.8], [3.497, 2.536, 3.279], [6.244, 8.548, 6.416], [1.214, 5.771, 0.056], [3.208, 9.215, 1.2]], "N": [[3.748, 8.026, 6.67], [9.289, 7.307, 7.469], [6.509, 6.539, 7.886], [3.015, 0.907, 6.761], [5.649, 0.424, 6.87], [8.464, 10.222, 7.87], [3.228, 9.415, 9.108], [8.992, 1.537, 9.652], [1.173, 1.566, 4.911], [4.842, 7.746, 2.326], [5.222, 2.91, 1.352], [4.923, 4.974, 3.186], [4.506, 1.835, 8.976], [8.615, 1.178, 4.306], [1.657, 6.978, 8.321], [9.584, 2.536, 6.824]], "O": [[2.257, 4.147, 4.564], [7.113, 2.286, 7.988], [9.505, 3.446, 4.226], [8.446, 4.767, 7.87], [6.554, 0.153, 9.576], [5.323, 4.521, 9.484], [0.131, 0.58, 1.347], [8.778, 9.232, 0.316], [0.636, 4.122, 8.666], [2.768, 1.297, 1.272], [7.581, 7.274, 2.065], [6.403, 7.069, 4.51], [8.489, 6.377, 9.948], [2.312, 9.371, 4.718], [0.954, 8.379, 1.114], [0.682, 2.949, 0.768], [1.873, 1.515, 9.086], [0.3, 5.142, 6.438], [4.594, 2.82, 5.693], [8.577, 9.024, 5.372], [3.162, 6.845, 4.244], [4.325, 5.097, 7.175], [4.099, 6.88, 9.194], [2.991, 3.603, 10.254], [0.706, 9.796, 6.734], [4.403, 0.712, 4.327], [1.165, 7.285, 5.665], [9.481, 9.169, 2.935], [7.191, 4.847, 1.374], [9.736, 5.702, 1.781], [8.634, 2.454, 1.834], [2.622, 6.022, 1.95], [6.904, 3.378, 3.522], [6.906, 9.389, 3.425]], "Si": [[5.964, 1.156, 8.35], [9.723, 1.916, 0.778], [5.088, 5.78, 8.472], [8.322, 2.595, 3.392], [9.861, 4.103, 7.505], [8.131, 6.329, 8.328], [4.638, 3.185, 10.134], [8.4, 9.799, 3.979], [4.534, 1.157, 5.866], [3.978, 6.364, 2.842], [6.019, 4.095, 2.204], [3.127, 7.906, 8.252], [2.713, 7.931, 5.382], [1.744, 0.233, 5.756], [8.632, 1.639, 7.952], [0.55, 6.728, 7.104], [2.062, 2.267, 0.191], [3.184, 0.666, 8.481], [10.016, 9.333, 1.414], [6.384, 7.841, 3.038], [8.189, 10.282, 9.561], [9.938, 2.054, 5.142], [8.245, 6.058, 1.23]]}}, "run_times": ["a learned potential's quench at 7 K/ps in LAMMPS, 4 melts to a run, 4 runs (402 atoms): 4,635 to 4,738 s each on 4 vCPUs (AMD EPYC).", "a learned potential's quench of 6 small cells in LAMMPS (78 atoms): 272 s on 4 vCPUs (AMD EPYC).", "r²SCAN relaxation, 6 runs (78 to 81 atoms): 37 to 182 s each on 16 vCPUs (AMD EPYC, Intel Xeon).", "r²SCAN single point, 6 runs (78 to 81 atoms): 7 to 21 s each on 16 vCPUs (AMD EPYC, Intel Xeon).", "HSE06 single point, 6 runs (78 to 81 atoms): 13 to 23 s each on 16 vCPUs (AMD EPYC, Intel Xeon)."]}